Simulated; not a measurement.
{"title": "N dissolved in HfB₂, between its sites and at its vacancies", "series": ["Light impurities in HfB₂, at B vacancies", "Light impurities in HfB₂, at Hf vacancies", "Light impurities in HfB₂, between the sites", "N in conducting borides, oxides and phosphides, at vacancies", "N in conducting borides, oxides and phosphides, between the sites"], "method": "Plane-wave PAW DFT in VASP 6.6.1, in a neutral periodic cell of the ideal crystal, of fixed size, with no spin–orbit coupling. The supercells have no spin, though PBEsol tested the guest's main structures for a moment. The learned potentials PET-OMat-S 1.0 and PET-MAD-S 1.6 proposed structures and shaped the optimiser's steps, and give none of the values. r²SCAN relaxed them with quicker settings: a coarse 2×2×2 k-mesh, a smearing of 0.2 eV, a cutoff of 400 eV, and softer PAW datasets, some with fewer semicore shells. Those also gave the guest's force constants, by central differences with the host held still. Its final energies are single points at 500 eV, with the recommended or harder datasets, on a 5×5×4 mesh in the coarse mesh's density (Harris's energy), extrapolated from a smearing of 0.1 eV to none. For those each structure was given any symmetry that it had within 0.1 Å, and stretched to those datasets' lattice, which was relaxed at 800 eV. r²SCAN+rVV10, PBEsol and RPBE gave single points at those structures on the coarse mesh, stretched to each one's own lattice (for r²SCAN+rVV10 only to first order, by the pressure), and take r²SCAN's correction for the mesh and its force constants. Each relaxed its own gases and elements.", "search": "Each potential relaxed the guest from starts all over the crystal and within 2.8 Å of each vacancy, and shook the lowest forms. Forms with a neighbour of another element in the vacancy, and the guest at that neighbour's site, were also sought. r²SCAN screened the unlike low ones by single points, and relaxed the likeliest. A lower form can be missed, and the guest meets no other defect or guest. Twenty random cases were searched again, harder and from another seed but with the same potentials. They gave no lower interstitial, and one trap that was 0.04 eV lower. ", "definitions": "A solution energy is that of putting one guest atom in the crystal, in the lowest form found, and is positive where that costs energy. It's static unless it has the zero-point energies, of the guest and the gas alone. At a vacancy the guest may take the empty site or lie beside it, and the removed atom joins its own pure element (α-rhombohedral B; hexagonal close-packed Hf), so those energies are lower in a crystal that is poor in that element, and the sites are not for one equilibrium. A binding energy is that gained when an interstitial guest meets a vacancy that is already there. A solubility is the guests per host atom in equilibrium with 1 bar of each named gas, for an ideal gas and guests that don't meet. Above about −2 it only says how far the guest's activity must fall for the solution to be dilute, and any compound that the guest forms with the host would cap it. Values at a temperature count the guest's own harmonic vibrations and its equivalent places, but not the host's vibrations, expansion, melting or changes of phase, which can be worth a decade or two. A relaxation volume is the defect's swelling of the crystal at a fixed shape: the rise in the cell's pressure times its volume, over the bulk modulus for an even scaling of the perfect crystal. A free crystal's can differ much where the crystal is anisotropic or its atoms shift under pressure, and a small one even in sign. The strain energy is roughly what the even swelling would release, and hasn't been taken off.", "known_errors": "We found no sound measurement for this sort of guest and host, so these values are unchecked. In tests, a still finer mesh moved solution and binding energies by up to 0.07 eV (6%) in eight cases, harder datasets at 600 eV by up to 0.04 eV (1%) in six, and a self-consistent density moved five solution energies by up to 0.03 eV (1%). Seventeen metals' vacancies were within 3% of a second program's. The fine mesh's own correction can be 0.6 eV (20 to 60%), so the other methods, which borrow it, aren't wholly independent. The cell's size wasn't tested. Relaxation volumes come from the coarse mesh, and were up to 12% off for five interstitials, and probably about 20% for copper's vacancy, though one doubtful test gave 50%.", "host": {"name": "HfB₂", "structure": "AlB₂ type", "space_group": "P6/mmm (191)", "r²SCAN lattice constants, Å": [3.136, 3.136, 3.481], "r²SCAN bulk modulus, under a uniform stretch with no relaxation, GPa": 262, "supercell": "192 sites, about 13 Å or more from their images", "formation energy, eV per atom": {"r²SCAN": -1.09, "r²SCAN+rVV10": -1.11, "PBEsol": -1.08, "RPBE": -0.98}, "r²SCAN mean Bader charges, e": {"Hf": 1.64, "B": -0.82}}, "forms": {"as an interstitial": {"solution energy, eV": {"from N₂ gas": {"static": {"r²SCAN": 3.69, "r²SCAN+rVV10": 3.61, "PBEsol": 3.51, "RPBE": 3.97}, "with zero-point energies": {"r²SCAN": 3.73, "r²SCAN+rVV10": 3.65, "PBEsol": 3.55, "RPBE": 4.02}}, "from NH₃, leaving H₂": {"static": {"r²SCAN": 4.68, "r²SCAN+rVV10": 4.6, "PBEsol": 4.73, "RPBE": 4.79}, "with zero-point energies": {"r²SCAN": 4.28, "r²SCAN+rVV10": 4.2, "PBEsol": 4.34, "RPBE": 4.41}}}, "agreement": "r²SCAN, r²SCAN+rVV10, PBEsol and RPBE put the static solution energy from N₂ gas from 3.51 to 3.97 eV, a spread of 12% of r²SCAN's value.", "log₁₀ of the solubility in this form": {"under N₂": {"100 °C": {"r²SCAN": -54.4, "r²SCAN+rVV10": -53.3, "PBEsol": -52.0, "RPBE": -58.3}, "400 °C": {"r²SCAN": -32.0, "r²SCAN+rVV10": -31.5, "PBEsol": -30.7, "RPBE": -34.2}, "800 °C": {"r²SCAN": -21.6, "r²SCAN+rVV10": -21.3, "PBEsol": -20.8, "RPBE": -23.0}}, "under NH₃ and H₂": {"100 °C": {"r²SCAN": -57.6, "r²SCAN+rVV10": -56.6, "PBEsol": -58.5, "RPBE": -59.4}, "400 °C": {"r²SCAN": -31.3, "r²SCAN+rVV10": -30.7, "PBEsol": -31.8, "RPBE": -32.3}, "800 °C": {"r²SCAN": -18.9, "r²SCAN+rVV10": -18.5, "PBEsol": -19.2, "RPBE": -19.5}}}, "r²SCAN's lowest form": {"form": "The guest lies 0.9 Å from the nearest site, which is one of B.", "guest's nearest atoms' distances, Å": {"B": [1.37, 1.37]}, "guest's Bader charge, e": -2.3, "guest's Bader volume, Å³": 9.6, "quanta of the guest's vibrations, meV": [28, 43, 164], "relaxation volume, Å³": 10.7, "strain energy of the fixed cell, eV": 0.05, "atoms around the guest (x y z from it, Å)": "B -1.19 0.68 0.00; B 1.19 -0.68 0.00; Hf -0.77 -1.33 -1.69; Hf 0.77 1.33 -1.69; Hf -0.77 -1.33 1.69; Hf 0.77 1.33 1.69; B -0.91 2.37 0.00; B -2.51 -0.40 0.00; B 0.91 -2.37 0.00; B 2.51 0.40 0.00; B -2.35 -2.23 0.00; B 0.76 3.15 0.00; B -0.76 -3.15 0.00; B 2.35 2.23 0.00; Hf -2.43 1.40 -1.79; Hf 2.43 -1.40 -1.79; Hf -2.43 1.40 1.79; Hf 2.43 -1.40 1.79"}}, "at the B vacancy": {"lone vacancy's formation energy, eV": {"r²SCAN": 2.89, "r²SCAN+rVV10": 2.96, "PBEsol": 3.05, "RPBE": 2.72}, "solution energy, with the making of the vacancy, eV": {"from N₂ gas": {"static": {"r²SCAN": 3.77, "r²SCAN+rVV10": 3.66, "PBEsol": 3.42, "RPBE": 3.98}, "with zero-point energies": {"r²SCAN": 3.77, "r²SCAN+rVV10": 3.65, "PBEsol": 3.41, "RPBE": 3.98}}, "from NH₃, leaving H₂": {"static": {"r²SCAN": 4.76, "r²SCAN+rVV10": 4.66, "PBEsol": 4.64, "RPBE": 4.8}, "with zero-point energies": {"r²SCAN": 4.31, "r²SCAN+rVV10": 4.21, "PBEsol": 4.21, "RPBE": 4.37}}}, "binding energy, eV": {"static": {"r²SCAN": 2.8, "r²SCAN+rVV10": 2.91, "PBEsol": 3.14, "RPBE": 2.71}, "with zero-point energies": {"r²SCAN": 2.85, "r²SCAN+rVV10": 2.95, "PBEsol": 3.18, "RPBE": 2.76}}, "agreement": "r²SCAN, r²SCAN+rVV10, PBEsol and RPBE put the static binding energy from 2.71 to 3.14 eV, a spread of 15% of r²SCAN's value.", "log₁₀ of the vacancies per host atom that would trap half of the guests": {"100 °C": {"r²SCAN": -39.0, "r²SCAN+rVV10": -40.4, "PBEsol": -43.5, "RPBE": -37.7}, "400 °C": {"r²SCAN": -21.9, "r²SCAN+rVV10": -22.7, "PBEsol": -24.4, "RPBE": -21.2}, "800 °C": {"r²SCAN": -14.0, "r²SCAN+rVV10": -14.5, "PBEsol": -15.6, "RPBE": -13.6}}, "in r²SCAN": {"form": "The guest is on a site of B, 0.4 Å from its centre.", "guest's nearest atoms' distances, Å": {"B": [1.62, 1.62]}, "guest's Bader charge, e": -1.96, "guest's Bader volume, Å³": 10.8, "quanta of the guest's vibrations, meV": [29, 54, 62], "relaxation volume, Å³": 0.8, "strain energy of the fixed cell, eV": 0.0, "atoms around the guest (x y z from it, Å)": "B -1.26 -1.02 0.00; B 0.26 1.60 0.00; Hf -1.26 0.73 1.76; Hf -1.26 0.73 -1.76; B 2.10 -1.21 0.00; Hf 1.91 0.68 1.72; Hf 0.37 -1.99 1.72; Hf 1.91 0.68 -1.72; Hf 0.37 -1.99 -1.72; B -2.83 -0.18 0.00; B -1.26 2.54 0.00; B -1.19 -2.87 0.00; B 1.89 2.47 0.00; B -2.81 1.62 0.00; B 0.34 -0.20 -3.46; B 0.34 -0.20 3.46"}}, "at the Hf vacancy": {"lone vacancy's formation energy, eV": {"r²SCAN": 4.68, "r²SCAN+rVV10": 4.87, "PBEsol": 5.1, "RPBE": 4.36}, "solution energy, with the making of the vacancy, eV": {"from N₂ gas": {"static": {"r²SCAN": 7.34, "r²SCAN+rVV10": 7.39, "PBEsol": 7.44, "RPBE": 7.26}, "with zero-point energies": {"r²SCAN": 7.37, "r²SCAN+rVV10": 7.41, "PBEsol": 7.46, "RPBE": 7.28}}, "from NH₃, leaving H₂": {"static": {"r²SCAN": 8.34, "r²SCAN+rVV10": 8.38, "PBEsol": 8.67, "RPBE": 8.08}, "with zero-point energies": {"r²SCAN": 7.92, "r²SCAN+rVV10": 7.96, "PBEsol": 8.25, "RPBE": 7.67}}}, "binding energy, eV": {"static": {"r²SCAN": 1.02, "r²SCAN+rVV10": 1.09, "PBEsol": 1.17, "RPBE": 1.08}, "with zero-point energies": {"r²SCAN": 1.04, "r²SCAN+rVV10": 1.11, "PBEsol": 1.19, "RPBE": 1.1}}, "agreement": "r²SCAN, r²SCAN+rVV10, PBEsol and RPBE put the static binding energy from 1.02 to 1.17 eV, a spread of 15% of r²SCAN's value.", "log₁₀ of the vacancies per host atom that would trap half of the guests": {"100 °C": {"r²SCAN": -14.9, "r²SCAN+rVV10": -15.9, "PBEsol": -17.0, "RPBE": -15.7}, "400 °C": {"r²SCAN": -8.6, "r²SCAN+rVV10": -9.2, "PBEsol": -9.8, "RPBE": -9.1}, "800 °C": {"r²SCAN": -5.8, "r²SCAN+rVV10": -6.1, "PBEsol": -6.5, "RPBE": -6.0}}, "in r²SCAN": {"form": "The guest lies 1.3 Å from the nearest site, which is one of Hf. Site with no atom of its own within 0.7 Å: Hf (1.3 Å from the guest).", "guest's nearest atoms' distances, Å": {"B": [1.53, 1.56]}, "guest's Bader charge, e": -1.93, "guest's Bader volume, Å³": 11.8, "quanta of the guest's vibrations, meV": [50, 69, 79], "relaxation volume, Å³": 0.9, "strain energy of the fixed cell, eV": 0.0, "atoms around the guest (x y z from it, Å)": "B -0.56 0.70 1.24; B 1.00 -0.22 1.18; Hf 1.07 1.68 -0.56; B -2.15 -0.19 1.28; B -0.50 0.74 -2.39; B 1.05 -2.02 1.24; B 1.06 -0.16 -2.38; Hf -2.03 1.58 -0.53; Hf 2.58 -1.07 -0.55; B -0.51 2.57 1.22; B 2.61 0.75 1.20; B -2.05 -0.17 -2.28; B -2.07 -1.96 1.20; B -0.51 -2.85 1.20; B 1.04 -1.94 -2.27; Hf -0.53 -1.09 2.99; B -0.50 2.53 -2.30"}}}, "run_times": ["a perfect crystal, relaxed in r²SCAN in VASP, 4 runs (2 to 12 atoms): 81 to 417 s each on 32 vCPUs (AMD EPYC, Intel Xeon).", "a perfect crystal, relaxed in PBEsol in VASP, 3 runs (2 to 12 atoms): 150 to 209 s each on 32 vCPUs (AMD EPYC, Intel Xeon).", "a perfect crystal, relaxed in RPBE in VASP, 3 runs (2 to 12 atoms): 75 to 324 s each on 32 vCPUs (AMD EPYC, Intel Xeon).", "a perfect crystal, relaxed in r²SCAN+rVV10 in VASP, 3 runs (2 to 12 atoms): 158 to 400 s each on 32 vCPUs (AMD EPYC, Intel Xeon).", "a reference gas, relaxed in r²SCAN in VASP, with its vibrations, 3 runs (2 to 4 atoms): 197 to 542 s each on 16 vCPUs (AMD EPYC).", "a reference gas, relaxed in PBEsol in VASP, with its vibrations, 3 runs (2 to 4 atoms): 131 to 211 s each on 16 vCPUs (AMD EPYC).", "a reference gas, relaxed in RPBE in VASP, with its vibrations, 3 runs (2 to 4 atoms): 90 to 210 s each on 16 vCPUs (AMD EPYC).", "a reference gas, relaxed in r²SCAN+rVV10 in VASP, with its vibrations, 3 runs (2 to 4 atoms): 550 to 1,448 s each on 16 vCPUs (AMD EPYC).", "single points in r²SCAN and r²SCAN+rVV10 in VASP, with Bader charges by critic2, and r²SCAN's levels on the fine mesh, 8 runs (191 to 193 atoms): 2,492 to 11,791 s each on 32 vCPUs (AMD EPYC, Intel Xeon).", "a PBEsol single point in VASP, on the coarse mesh, 8 runs (191 to 193 atoms): 970 to 2,644 s each on 16 vCPUs (AMD EPYC, Intel Xeon).", "a RPBE single point in VASP, on the coarse mesh, 8 runs (191 to 193 atoms): 1,224 to 2,333 s each on 16 vCPUs (AMD EPYC, Intel Xeon).", "a search for forms and paths with the learned potential PET-OMat-S 1.0, which only proposes structures (193 atoms): 3,774 s on 8 vCPUs (AMD EPYC).", "a search for forms and paths with the learned potential PET-MAD-S 1.6, which only proposes structures (193 atoms): 3,247 s on 8 vCPUs (AMD EPYC).", "the choice of the next runs, with any further paths from the learned potential PET-OMat-S 1.0, 9 runs: 2 to 49 s each on 4 vCPUs (AMD EPYC, Intel Xeon).", "a r²SCAN single point in VASP, to screen a proposed structure, 25 runs (192 to 193 atoms): 1,140 to 3,586 s each on 16 vCPUs (AMD EPYC, Intel Xeon).", "a r²SCAN relaxation in VASP, with the guest's force constants, 5 runs (192 to 193 atoms): 4,007 to 11,838 s each on 32 vCPUs (AMD EPYC, Intel Xeon).", "a r²SCAN search for a saddle in VASP, with the guest's force constants and a descent to its ends, 3 runs (193 atoms): 5,219 to 10,507 s each on 32 vCPUs (AMD EPYC, Intel Xeon).", "a r²SCAN search for a saddle in VASP, from an elastic band, with the guest's force constants and a descent to its ends (193 atoms): 16,695 s on 32 vCPUs (AMD EPYC).", "PBEsol single points in VASP, with and without spin, 4 runs (192 to 193 atoms): 1,782 to 4,748 s each on 16 vCPUs (AMD EPYC).", "a search for single sites' forms with the learned potential PET-MAD-S 1.6, which only proposes structures, 2 runs (191 atoms): 711 to 998 s each on 4 vCPUs (AMD EPYC, Intel Xeon).", "a search for single sites' forms with the learned potential PET-OMat-S 1.0, which only proposes structures, 2 runs (191 atoms): 763 to 863 s each on 4 vCPUs (AMD EPYC).", "a r²SCAN relaxation in VASP, 2 runs (191 atoms): 2,466 to 2,544 s each on 32 vCPUs (AMD EPYC).", "a search for the guest's forms at a vacancy with the learned potential PET-OMat-S 1.0, which only proposes structures, 4 runs (192 atoms): 219 to 501 s each on 8 vCPUs (AMD EPYC).", "a search for the guest's forms at a vacancy with the learned potential PET-MAD-S 1.6, which only proposes structures, 2 runs (192 atoms): 449 to 524 s each on 8 vCPUs (AMD EPYC, Intel Xeon)."]}